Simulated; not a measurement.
{"material": "Fm-3m K₂S(111) on P-3m1 Ge₂As₂Te₅(0001)", "family": "junctions of semiconductors and insulators", "design": {"substrate": "Ge2As2Te5", "film": "K2S", "fit": 1}, "method": "One abrupt interface between two stoichiometric slabs in vacuum, at 0 K, with the film strained to the substrate. Indices are on the axes of each space group's standard setting. Each crystal was relaxed beforehand in r²SCAN+rVV10 in VASP. The learned potential PET-MAD ranked its faces and endings, and with D3 chose the arrangement, and but for magnetic metals and some other magnets set the film's thinning and inner displacements and each slab's far face, which DFT holds as they are. r²SCAN+rVV10 in our DFT code (PAW, 480 eV, dipole correction) relaxed up to 6 Å on each side of the interface, and the same atoms of each slab alone, for up to three pairs of endings. The values are those of the pair with the highest work of separation less the cost of its two cuts, which is the potential's less what the bare slabs gain in DFT. Band edges are those of the unstrained bulk crystals in HSE06, plus any spin–orbit shift from r²SCAN in VASP, lined up by the atoms' potentials in each slab's middle, and followed to the interface along any field there.", "check_against_measurements": {"summary": "The valence offsets were compared with published measurements on 103 pairs, whatever face was measured, and the conduction offsets on 40, many of them derived from measured gaps. They were 0.91 and 0.93 eV off (root mean square). Half of the valence offsets were within 0.38 eV, but 19 missed by over 1 eV, and the worst by 3.9 eV. Sorted afterwards, those with a face that is said to be made neutral by a partly filled plane, or with a warning of a field, did no better than predicting no change, and those with a gap of over 6 eV were about 1.2 eV off. The work and the dipole are unchecked. About a fifth of the library was added after this comparison: most of its magnets, ordered alloys and semimetals, every crystal of over 24 atoms, and those with Pr, Nd or a noble gas.", "properties": {"valence offset": {"bar": "missed, with a mean error in a change of 0.92 eV, against a bar of 0.35 and 1.76 for predicting no change", "least_change_taken_as_resolved": "0.95 eV"}, "conduction offset": {"bar": "missed, with a mean error in a change of 0.70 eV, against a bar of 0.35 and 1.42 for predicting no change", "least_change_taken_as_resolved": "0.95 eV"}}}, "known_limit": "Our DFT code often warns that a k-mesh, which is shifted off Γ, lacks the crystal's symmetry. For 107 bulk crystals with that warning, the HSE06 gaps were within 0.1 eV of VASP's. Its effect on the slabs is untested.", "warnings": ["Spin–orbit coupling may close or invert Ge₂As₂Te₅'s gap, which these edges don't allow for, so they may be out by a few tenths of an eV.", "Nothing tests how far the two crystals would react in time, or whether this interface could be grown. Other faces, endings or oxygen contents can give very different values."], "substrate": {"formula": "Ge2As2Te5", "space_group": "P-3m1", "lattice_lengths_A": [4.111, 4.111, 16.885], "face": "(0001)", "cells_in_the_ending": 1, "outer_planes_before_relaxing": "Te, As at 1.5 Å", "on_the_relaxed_bare_face": "each element's outermost atom lies at a depth of 0.0 Å for Te, 1.5 Å for As and 5.1 Å for Ge", "hse06_gap_eV": 0.45, "r2scan_rvv10_gap_without_spin_orbit_coupling_eV": 0.33, "spin_orbit_coupling_included": true, "bare_ionisation_energy_eV": 4.74, "bare_electron_affinity_eV": 4.29}, "film": {"formula": "K2S", "space_group": "Fm-3m", "lattice_lengths_A": [7.365, 7.365, 7.365], "face": "(111)", "cells_in_the_ending": 1, "outer_planes_before_relaxing": "K, S at 1.1 Å, K at 2.1 Å", "on_the_relaxed_bare_face": "each element's outermost atom lies at a depth of 0.0 Å for K and 0.9 Å for S", "note": "The lattice lengths are the unstrained crystal's, and the bare levels the strained film's.", "hse06_gap_eV": 3.36, "r2scan_rvv10_gap_without_spin_orbit_coupling_eV": 2.68, "spin_orbit_coupling_included": false, "bare_ionisation_energy_eV": 4.19, "bare_electron_affinity_eV": 0.83}, "fit": "4 cells of K₂S(111) on 7 of Ge₂As₂Te₅(0001), with [01-1] along [5-4-10], in 102.5 Å² and 186 atoms; the film is strained by +4.4% and +4.4% in the plane and −3.4% along its normal", "values": {"valence_offset_eV": -0.47, "conduction_offset_eV": 2.43, "work_of_separation_J_per_m2": 0.23, "shortest_distance_across_A": 3.41, "interface_dipole_eV": -1.02, "alignment": "straddling (type I), with the lower conduction edge in Ge₂As₂Te₅ and the higher valence edge in Ge₂As₂Te₅"}, "standard_errors": {}, "definitions": {"valence_offset_eV": "The film's valence edge less the substrate's.", "conduction_offset_eV": "The film's conduction edge less the substrate's.", "work_of_separation_J_per_m2": "The energy to part the interface into two relaxed slabs, with the film still strained.", "shortest_distance_across_A": "The shortest distance between an atom of the substrate and one of the film.", "interface_dipole_eV": "How far joining raises the film's levels against the substrate's, from where a common vacuum level puts them."}, "search": ["the learned potential PET-MAD, with D3's dispersion, relaxed 32 placings, and has a work of separation of 0.38 J/m² for this one", "Ge₂As₂Te₅ ends, before relaxing and in one cell of its face, in Te, As at 1.5 Å", "K₂S ends, before relaxing and in one cell of its face, in K, S at 1.1 Å, K at 2.1 Å"], "other_endings": [], "bonding": "shortest distance across 3.41 Å (K–Te, the film's atom first); contacts within 1.17 times their covalent radii and 0.7 Å of both atoms' shortest: K–Te 6.8 per nm² at 3.41–3.69 Å", "structure": {"cell_A": [[-2.056, 10.681, 0.0], [-8.222, -7.12, 0.0], [0.0, 0.0, 67.2]], "symbols": "Te As Te Ge Te Ge Te As Te Te As Te Ge Te Ge Te As Te Te As Te Ge Te Ge Te As Te Te As Te Ge Te Ge Te As Te Te As Te Ge Te Ge Te As Te Te As Te Ge Te Ge Te As Te Te As Te Ge Te Ge Te As Te Te As Te Ge Te Ge Te As Te Te As Te Ge Te Ge Te As Te Te As Te Ge Te Ge Te As Te Te As Te Ge Te Ge Te As Te Te As Te Ge Te Ge Te As Te Te As Te Ge Te Ge Te As Te Te As Te Ge Te Ge Te As Te K S K K S K K S K K S K K S K K S K K S K K S K K S K K S K K S K K S K K S K K S K K S K K S K K S K K S K K S K K S K", "substrate_atoms": 126, "positions_from_the_learned_potential_A": [[-4.11, -2.37, 7.57], [-6.17, -3.56, 9.13], [-6.16, -1.19, 10.96], [-4.11, -2.37, 12.66], [-6.17, -3.56, 14.43], [-6.17, -1.19, 16.2], [-4.11, -2.37, 17.9], [-6.17, -3.56, 19.77], [-6.17, -1.19, 21.3], [-4.11, -2.37, 24.44], [-6.17, -3.56, 25.97], [-6.17, -1.19, 27.84], [-4.11, -2.37, 29.54], [-6.17, -3.56, 31.31], [-6.17, -1.19, 33.09], [-4.12, -2.36, 34.81], [-6.18, -3.52, 36.62], [-6.2, -1.2, 38.21], [-6.17, 1.19, 7.57], [-8.22, 0.0, 9.13], [-8.22, 2.37, 10.96], [-6.17, 1.19, 12.66], [-8.22, -0.0, 14.43], [-8.22, 2.37, 16.2], [-6.17, 1.19, 17.9], [-8.22, -0.0, 19.77], [-8.22, 2.37, 21.3], [-6.17, 1.19, 24.44], [-8.22, -0.0, 25.97], [-8.22, 2.37, 27.84], [-6.17, 1.19, 29.54], [-8.22, -0.0, 31.31], [-8.22, 2.37, 33.09], [-6.16, 1.19, 34.8], [-8.26, 0.0, 36.62], [-8.24, 2.41, 38.21], [-2.05, 1.19, 7.57], [-4.11, 0.0, 9.13], [-4.11, 2.37, 10.96], [-2.06, 1.19, 12.66], [-4.11, -0.0, 14.43], [-4.11, 2.37, 16.2], [-2.06, 1.19, 17.9], [-4.11, -0.0, 19.77], [-4.11, 2.37, 21.3], [-2.06, 1.19, 24.44], [-4.11, -0.0, 25.97], [-4.11, 2.37, 27.84], [-2.06, 1.19, 29.54], [-4.11, -0.0, 31.31], [-4.11, 2.37, 33.09], [-2.07, 1.19, 34.82], [-4.11, -0.04, 36.62], [-4.09, 2.36, 38.2], [-4.11, 4.75, 7.57], [-6.17, 3.56, 9.13], [-6.16, 5.94, 10.96], [-4.11, 4.75, 12.66], [-6.17, 3.56, 14.43], [-6.17, 5.93, 16.2], [-4.11, 4.75, 17.9], [-6.17, 3.56, 19.77], [-6.17, 5.93, 21.3], [-4.11, 4.75, 24.44], [-6.17, 3.56, 25.97], [-6.17, 5.93, 27.84], [-4.11, 4.75, 29.54], [-6.17, 3.56, 31.31], [-6.17, 5.93, 33.09], [-4.12, 4.74, 34.81], [-6.15, 3.58, 36.63], [-6.16, 5.95, 38.2], [-8.22, 4.75, 7.57], [-8.22, -7.12, 9.13], [-8.22, -4.75, 10.96], [-8.22, 4.75, 12.66], [0.0, 0.0, 14.43], [-8.22, -4.75, 16.2], [-8.22, 4.75, 17.9], [0.0, 0.0, 19.77], [-8.22, -4.75, 21.3], [-8.22, 4.75, 24.44], [0.0, 0.0, 25.97], [-8.22, -4.75, 27.84], [-8.22, 4.75, 29.54], [0.0, 0.0, 31.31], [-8.22, -4.75, 33.09], [-8.22, 4.74, 34.82], [-10.24, 3.55, 36.61], [-8.23, -4.74, 38.12], [-8.22, -2.37, 7.57], [-2.05, 3.56, 9.13], [-2.05, 5.94, 10.96], [-8.22, -2.37, 12.66], [-2.06, 3.56, 14.43], [-2.06, 5.93, 16.2], [-8.22, -2.37, 17.9], [-2.06, 3.56, 19.77], [-2.06, 5.93, 21.3], [-8.22, -2.37, 24.44], [-2.06, 3.56, 25.97], [-2.06, 5.93, 27.84], [-8.22, -2.37, 29.54], [-2.06, 3.56, 31.31], [-2.06, 5.93, 33.09], [-8.21, -2.37, 34.82], [-2.09, 3.53, 36.62], [-2.09, 5.94, 38.19], [-2.05, 8.31, 7.57], [-4.11, 7.12, 9.13], [-2.05, -1.19, 10.96], [-2.06, 8.31, 12.66], [-4.11, 7.12, 14.43], [-2.06, -1.19, 16.2], [-2.06, 8.31, 17.9], [-4.11, 7.12, 19.77], [-2.06, -1.19, 21.3], [-2.06, 8.31, 24.44], [-4.11, 7.12, 25.97], [-2.06, -1.19, 27.84], [-2.06, 8.31, 29.54], [-4.11, 7.12, 31.31], [-2.06, -1.19, 33.09], [-2.05, 8.31, 34.81], [-4.11, 7.11, 36.64], [-2.06, -1.2, 38.2], [-8.2, -4.78, 59.63], [-3.06, 1.74, 58.7], [-6.15, 1.17, 57.7], [-3.07, 1.73, 55.55], [-6.15, 1.15, 54.58], [-8.2, -4.78, 53.61], [-6.15, 1.15, 51.46], [-8.2, -4.78, 50.48], [-3.07, 1.75, 49.5], [-8.2, -4.78, 47.35], [-3.07, 1.74, 46.37], [-6.14, 1.15, 45.38], [-3.11, 1.74, 43.16], [-1.01, -0.63, 42.34], [-8.21, -4.77, 41.5], [-5.12, 4.12, 59.63], [-8.2, 3.52, 58.7], [-1.01, -0.61, 57.7], [-8.2, 3.51, 55.55], [-1.01, -0.63, 54.58], [-5.12, 4.12, 53.61], [-1.01, -0.63, 51.46], [-5.12, 4.12, 50.48], [-8.2, 3.53, 49.5], [-5.12, 4.12, 47.35], [-8.2, 3.52, 46.37], [-1.01, -0.62, 45.39], [-8.18, 3.49, 43.16], [-6.16, 1.15, 42.3], [-5.14, 4.15, 41.17], [-9.23, 0.56, 59.63], [-4.09, 7.08, 58.7], [-5.12, -4.17, 57.7], [-4.09, 7.07, 55.55], [-5.12, -4.19, 54.58], [-9.23, 0.56, 53.61], [-5.12, -4.19, 51.46], [-9.23, 0.56, 50.48], [-4.09, 7.09, 49.5], [-9.23, 0.56, 47.35], [-4.09, 7.08, 46.37], [-5.12, -4.19, 45.39], [-4.08, 7.09, 43.19], [-2.05, 4.71, 42.33], [-9.27, 0.57, 41.17], [-4.09, -1.22, 59.63], [-7.18, -1.82, 58.7], [-2.04, 4.73, 57.7], [-7.18, -1.83, 55.55], [-2.04, 4.71, 54.58], [-4.09, -1.22, 53.61], [-2.04, 4.71, 51.46], [-4.09, -1.22, 50.48], [-7.18, -1.81, 49.5], [-4.09, -1.22, 47.35], [-7.18, -1.82, 46.37], [-2.04, 4.71, 45.39], [-7.16, -1.77, 43.16], [-5.13, -4.18, 42.33], [-4.09, -1.23, 41.17]], "relaxed_positions_A": [[-4.11, -2.37, 7.57], [-6.17, -3.56, 9.13], [-6.16, -1.19, 10.96], [-4.11, -2.37, 12.66], [-6.17, -3.56, 14.43], [-6.17, -1.19, 16.2], [-4.11, -2.37, 17.9], [-6.17, -3.56, 19.77], [-6.17, -1.19, 21.3], [-4.11, -2.37, 24.44], [-6.17, -3.56, 25.97], [-6.17, -1.19, 27.84], [-4.11, -2.37, 29.54], [-6.17, -3.56, 31.31], [-6.17, -1.19, 33.09], [-4.11, -2.37, 34.8], [-6.18, -3.51, 36.64], [-6.19, -1.19, 38.21], [-6.17, 1.19, 7.57], [-8.22, 0.0, 9.13], [-8.22, 2.37, 10.96], [-6.17, 1.19, 12.66], [-8.22, 0.0, 14.43], [-8.22, 2.37, 16.2], [-6.17, 1.19, 17.9], [-8.22, 0.0, 19.77], [-8.22, 2.37, 21.3], [-6.17, 1.19, 24.44], [-8.22, 0.0, 25.97], [-8.22, 2.37, 27.84], [-6.17, 1.19, 29.54], [-8.22, 0.0, 31.31], [-8.22, 2.37, 33.09], [-6.17, 1.18, 34.8], [-8.27, 0.02, 36.66], [-8.21, 2.4, 38.21], [-2.05, 1.19, 7.57], [-4.11, 0.0, 9.13], [-4.11, 2.37, 10.96], [-2.06, 1.19, 12.66], [-4.11, 0.0, 14.43], [-4.11, 2.37, 16.2], [-2.06, 1.19, 17.9], [-4.11, 0.0, 19.77], [-4.11, 2.37, 21.3], [-2.06, 1.19, 24.44], [-4.11, 0.0, 25.97], [-4.11, 2.37, 27.84], [-2.06, 1.19, 29.54], [-4.11, 0.0, 31.31], [-4.11, 2.37, 33.09], [-2.07, 1.18, 34.81], [-4.1, -0.05, 36.66], [-4.09, 2.35, 38.21], [-4.11, 4.75, 7.57], [-6.17, 3.56, 9.13], [-6.16, 5.94, 10.96], [-4.11, 4.75, 12.66], [-6.17, 3.56, 14.43], [-6.17, 5.93, 16.2], [-4.11, 4.75, 17.9], [-6.17, 3.56, 19.77], [-6.17, 5.93, 21.3], [-4.11, 4.75, 24.44], [-6.17, 3.56, 25.97], [-6.17, 5.93, 27.84], [-4.11, 4.75, 29.54], [-6.17, 3.56, 31.31], [-6.17, 5.93, 33.09], [-4.12, 4.74, 34.8], [-6.13, 3.59, 36.66], [-6.16, 5.96, 38.23], [-8.22, 4.75, 7.57], [-8.22, -7.12, 9.13], [-8.22, -4.75, 10.96], [-8.22, 4.75, 12.66], [0.0, 0.0, 14.43], [-8.22, -4.75, 16.2], [-8.22, 4.75, 17.9], [0.0, 0.0, 19.77], [-8.22, -4.75, 21.3], [-8.22, 4.75, 24.44], [0.0, 0.0, 25.97], [-8.22, -4.75, 27.84], [-8.22, 4.75, 29.54], [0.0, 0.0, 31.31], [-8.22, -4.75, 33.09], [-8.22, 4.73, 34.81], [-10.23, 3.55, 36.64], [-8.22, -4.74, 38.12], [-8.22, -2.37, 7.57], [-2.05, 3.56, 9.13], [-2.05, 5.94, 10.96], [-8.22, -2.37, 12.66], [-2.06, 3.56, 14.43], [-2.06, 5.93, 16.2], [-8.22, -2.37, 17.9], [-2.06, 3.56, 19.77], [-2.06, 5.93, 21.3], [-8.22, -2.37, 24.44], [-2.06, 3.56, 25.97], [-2.06, 5.93, 27.84], [-8.22, -2.37, 29.54], [-2.06, 3.56, 31.31], [-2.06, 5.93, 33.09], [-8.22, -2.37, 34.81], [-2.09, 3.52, 36.63], [-2.08, 5.93, 38.22], [-2.05, 8.31, 7.57], [-4.11, 7.12, 9.13], [-2.05, -1.19, 10.96], [-2.06, 8.31, 12.66], [-4.11, 7.12, 14.43], [-2.06, -1.19, 16.2], [-2.06, 8.31, 17.9], [-4.11, 7.12, 19.77], [-2.06, -1.19, 21.3], [-2.06, 8.31, 24.44], [-4.11, 7.12, 25.97], [-2.06, -1.19, 27.84], [-2.06, 8.31, 29.54], [-4.11, 7.12, 31.31], [-2.06, -1.19, 33.09], [-2.05, 8.3, 34.8], [-4.11, 7.12, 36.72], [-2.04, -1.2, 38.23], [-8.21, -4.78, 59.56], [-3.07, 1.75, 58.62], [-6.16, 1.17, 57.62], [-3.07, 1.74, 55.47], [-6.15, 1.15, 54.51], [-8.21, -4.78, 53.53], [-6.15, 1.16, 51.38], [-8.21, -4.78, 50.4], [-3.07, 1.75, 49.43], [-8.21, -4.78, 47.27], [-3.07, 1.75, 46.3], [-6.15, 1.15, 45.35], [-3.11, 1.74, 43.15], [-1.02, -0.63, 42.23], [-8.21, -4.78, 41.53], [-5.12, 4.12, 59.56], [-8.21, 3.53, 58.62], [-1.02, -0.61, 57.62], [-8.21, 3.52, 55.47], [-1.01, -0.63, 54.51], [-5.12, 4.12, 53.53], [-1.01, -0.62, 51.38], [-5.12, 4.12, 50.4], [-8.21, 3.53, 49.43], [-5.12, 4.12, 47.27], [-8.21, 3.53, 46.3], [-1.01, -0.63, 45.36], [-8.18, 3.5, 43.15], [-6.15, 1.16, 42.19], [-5.12, 4.14, 41.24], [-9.24, 0.56, 59.56], [-4.1, 7.09, 58.62], [-5.13, -4.17, 57.62], [-4.1, 7.08, 55.47], [-5.12, -4.19, 54.51], [-9.24, 0.56, 53.53], [-5.12, -4.18, 51.38], [-9.24, 0.56, 50.4], [-4.1, 7.09, 49.43], [-9.23, 0.56, 47.27], [-4.1, 7.09, 46.3], [-5.12, -4.18, 45.36], [-4.1, 7.09, 43.17], [-2.05, 4.73, 42.23], [-9.25, 0.57, 41.24], [-4.1, -1.22, 59.56], [-7.18, -1.81, 58.62], [-2.04, 4.73, 57.62], [-7.18, -1.82, 55.47], [-2.04, 4.71, 54.51], [-4.1, -1.22, 53.53], [-2.04, 4.72, 51.38], [-4.1, -1.22, 50.4], [-7.18, -1.81, 49.43], [-4.1, -1.22, 47.27], [-7.18, -1.81, 46.3], [-2.04, 4.72, 45.36], [-7.17, -1.77, 43.15], [-5.12, -4.18, 42.23], [-4.1, -1.23, 41.24]], "largest_force_eV_per_A": 0.02}, "run_times": ["structure search with the learned potential PET-MAD and D3 (186 atoms): 209 s on 16 vCPUs (AMD EPYC).", "r²SCAN+rVV10 potentials and edges of a bulk crystal in our DFT code, 2 runs (3 to 9 atoms): 10 to 11 s each on 16 vCPUs (AMD EPYC, Intel Xeon).", "HSE06 band edges of a bulk crystal in our DFT code, 2 runs (3 to 9 atoms): 8 to 16 s each on 16 vCPUs (AMD EPYC, Intel Xeon).", "r²SCAN+rVV10 relaxation of a slab in our DFT code, 3 runs (60 to 186 atoms): 35 to 2,140 s each on 16 vCPUs (AMD EPYC, Intel Xeon).", "r²SCAN+rVV10 single point of a slab in our DFT code, 3 runs (60 to 186 atoms): 29 to 313 s each on 16 vCPUs (AMD EPYC)."]}